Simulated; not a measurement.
{"series": "Reactions of Sn(CH3)4 in the gas: insertion at Sn–CH3", "what_changes": "the other molecule", "about": "These values are gathered from the members' own records, and the series may have further members that aren't given here. A pair of members is compared in the methods that have both. The methods disagree on it if two put it in opposite orders, each by more than any stated margin, and it's otherwise too close to tell if one is within that margin. Signs are counted likewise. A percentage is null where the mean size is within the margin. Agreement between methods doesn't show that they're right.", "quantities": [{"quantity": "the reaction's enthalpy at 298 K, in kJ/mol", "methods_and_checks": ["Single points in def2-TZVPD in PySCF, on ωB97X-D3(BJ) structures (or in a few cases ωB97X-V's) that the learned potential OrbMol-v2 proposed, with harmonic thermal terms. Each is one reaction of free molecules in the gas, which was listed by rule, and the pair may react faster in another way. Against measurements on small molecules, ωB97M-V missed three of our five marks. Its reaction enthalpies are off by 7 kJ/mol on average (8%) in 27 cases with no transition metal, which passed, and by 20 (24%) in 14 with one, which missed. Its 16 rates of abstraction are off threefold on average, which passed. Its 12 other rates are off twentyfold, and their changes between like cases by 106%, which missed. The worst are its only two of transition metals: Ti(NMe2)4 with NH3 is ten million times too slow, for no known reason, and Fe(CO)4 with H2, which changes spin, 20,000 times too fast. Its 20 activation energies are off by 7 kJ/mol (42%), which missed. In that order CCSD(T), which lacks that Ti case, is off by 6%, 16%, elevenfold, eightfold and 21%. Four more cases have no calculated rate. Nearly all the rates are of silanes and germanes, and none is of Mo, W, Ru, Rh or Ir, nor of an exchange between centres, a silylation, an addition to an oxo or a transfer of O."], "members": [{"member": "Sn(CH3)4 + GeH2 → Sn(GeH2CH3)(CH3)3", "note": "Its own record has doubts.", "ωB97M-V": -193.3, "PW6B95-D3(BJ)": -199.0, "PBE0-D3(BJ)": -215.3, "r²SCAN-D4": -217.8}, {"member": "Sn(CH3)4 + SiCl2 → Sn(SiCl2CH3)(CH3)3", "note": "Its own record has doubts.", "ωB97M-V": -184.5, "PW6B95-D3(BJ)": -192.3, "PBE0-D3(BJ)": -209.5, "r²SCAN-D4": -208.0}, {"member": "Sn(CH3)4 + SiF2 → Sn(SiF2CH3)(CH3)3", "note": "Its own record has doubts.", "ωB97M-V": -161.9, "PW6B95-D3(BJ)": -174.7, "PBE0-D3(BJ)": -190.3, "r²SCAN-D4": -194.5}, {"member": "Sn(CH3)4 + SiHCl → Sn(SiHClCH3)(CH3)3", "note": "Its own record has doubts.", "ωB97M-V": -223.1, "PW6B95-D3(BJ)": -232.8, "PBE0-D3(BJ)": -248.4, "r²SCAN-D4": -249.8}], "agreement": {"margin": 4.0, "all methods": {"on_each_member's_sign": {"agree": 4, "disagree": 0}, "on_each_pair's_order": {"agree": 6, "disagree": 0}}, "PW6B95-D3(BJ) against ωB97M-V": {"on_each_member's_sign": {"agree": 4, "disagree": 0}, "on_each_pair's_order": {"agree": 6, "disagree": 0}, "mean_difference": -9.0, "mean_absolute_difference_as_percent_of_the_mean_size": 4.7, "mean_absolute_difference_in_changes_between_members_as_percent_of_their_mean_size": 12.1}, "PBE0-D3(BJ) against ωB97M-V": {"on_each_member's_sign": {"agree": 4, "disagree": 0}, "on_each_pair's_order": {"agree": 6, "disagree": 0}, "mean_difference": -25.2, "mean_absolute_difference_as_percent_of_the_mean_size": 13.2, "mean_absolute_difference_in_changes_between_members_as_percent_of_their_mean_size": 10.1}, "r²SCAN-D4 against ωB97M-V": {"on_each_member's_sign": {"agree": 4, "disagree": 0}, "on_each_pair's_order": {"agree": 6, "disagree": 0}, "mean_difference": -26.8, "mean_absolute_difference_as_percent_of_the_mean_size": 14.1, "mean_absolute_difference_in_changes_between_members_as_percent_of_their_mean_size": 15.3}}}, {"quantity": "the enthalpy of the fastest path's highest saddle over the free reactants at 298 K, in kJ/mol", "methods_and_checks": ["Single points in def2-TZVPD in PySCF, on ωB97X-D3(BJ) structures (or in a few cases ωB97X-V's) that the learned potential OrbMol-v2 proposed, with harmonic thermal terms. Each is one reaction of free molecules in the gas, which was listed by rule, and the pair may react faster in another way. Against measurements on small molecules, ωB97M-V missed three of our five marks. Its reaction enthalpies are off by 7 kJ/mol on average (8%) in 27 cases with no transition metal, which passed, and by 20 (24%) in 14 with one, which missed. Its 16 rates of abstraction are off threefold on average, which passed. Its 12 other rates are off twentyfold, and their changes between like cases by 106%, which missed. The worst are its only two of transition metals: Ti(NMe2)4 with NH3 is ten million times too slow, for no known reason, and Fe(CO)4 with H2, which changes spin, 20,000 times too fast. Its 20 activation energies are off by 7 kJ/mol (42%), which missed. In that order CCSD(T), which lacks that Ti case, is off by 6%, 16%, elevenfold, eightfold and 21%. Four more cases have no calculated rate. Nearly all the rates are of silanes and germanes, and none is of Mo, W, Ru, Rh or Ir, nor of an exchange between centres, a silylation, an addition to an oxo or a transfer of O."], "members": [{"member": "Sn(CH3)4 + GeH2 → Sn(GeH2CH3)(CH3)3", "note": "Its own record has doubts.", "ωB97M-V": 11.6, "PW6B95-D3(BJ)": -0.1, "PBE0-D3(BJ)": -8.3, "r²SCAN-D4": -17.7}, {"member": "Sn(CH3)4 + SiCl2 → Sn(SiCl2CH3)(CH3)3", "note": "Its own record has doubts.", "ωB97M-V": 52.3, "PW6B95-D3(BJ)": 39.5, "PBE0-D3(BJ)": 30.5, "r²SCAN-D4": 27.9}, {"member": "Sn(CH3)4 + SiF2 → Sn(SiF2CH3)(CH3)3", "note": "Its own record has doubts.", "ωB97M-V": 82.6, "PW6B95-D3(BJ)": 65.7, "PBE0-D3(BJ)": 57.5, "r²SCAN-D4": 48.5}, {"member": "Sn(CH3)4 + SiHCl → Sn(SiHClCH3)(CH3)3", "note": "Its own record has doubts.", "ωB97M-V": 19.5, "PW6B95-D3(BJ)": 5.2, "PBE0-D3(BJ)": -3.4, "r²SCAN-D4": -8.6}], "agreement": {"margin": 4.0, "all methods": {"on_each_member's_sign": {"agree": 2, "disagree": 2}, "on_each_pair's_order": {"agree": 6, "disagree": 0}}, "PW6B95-D3(BJ) against ωB97M-V": {"on_each_member's_sign": {"agree": 3, "disagree": 0, "too_close_to_tell": 1}, "on_each_pair's_order": {"agree": 6, "disagree": 0}, "mean_difference": -13.9, "mean_absolute_difference_as_percent_of_the_mean_size": 33.6, "mean_absolute_difference_in_changes_between_members_as_percent_of_their_mean_size": 7.0}, "PBE0-D3(BJ) against ωB97M-V": {"on_each_member's_sign": {"agree": 2, "disagree": 1, "too_close_to_tell": 1}, "on_each_pair's_order": {"agree": 6, "disagree": 0}, "mean_difference": -22.4, "mean_absolute_difference_as_percent_of_the_mean_size": 54.0, "mean_absolute_difference_in_changes_between_members_as_percent_of_their_mean_size": 6.8}, "r²SCAN-D4 against ωB97M-V": {"on_each_member's_sign": {"agree": 2, "disagree": 2}, "on_each_pair's_order": {"agree": 6, "disagree": 0}, "mean_difference": -29.0, "mean_absolute_difference_as_percent_of_the_mean_size": 69.8, "mean_absolute_difference_in_changes_between_members_as_percent_of_their_mean_size": 12.3}}}]}